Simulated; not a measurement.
{"subject": "Diffusion of Al along the Σ3 (111)[1-10] symmetric tilt boundary of Ir (fcc)", "series": ["Solutes and the host's own atoms diffusing along the Σ3 (111)[1-10] symmetric tilt boundary of Ir (fcc), in which the moving element changes", "Diffusion of Al along grain boundaries of Ir (fcc), in which the boundary changes", "Diffusion of Al along the Σ3 (111)[1-10] symmetric tilt boundary of metals, in which the host changes"], "method": "Plane-wave PAW r²SCAN, at a cutoff of 570 eV, with no spin–orbit coupling, zero-point energy, tunnelling or entropy. The periodic cell has 144 sites and one defect, 9.4 Å from its images. Its size is fixed, as are the atoms at its second boundary, 13.3 Å away. The perfect crystal's cell has 108 sites, and meshes that are about as dense. A learned potential proposed the defect's forms and the hops between them, some of several atoms at once, within about 4.5 Å of the boundary. An optimiser of ours then relaxed on r²SCAN's forces the forms that might be lowest, and the forms and saddles of the lowest routes, aiming at 0.03 eV/Å, on 6 k-points and with a Gaussian smearing of 0.25 eV. Those runs had no spin. It passed by those of the host's hops that the potential, corrected by the case's DFT results, put about 0.3 eV or more under their route's top. Hops in which atoms pass from site to site in a ring round the cell were left out. Each relaxed hop was traced from end to end, in steps that move no atom by more than about 1 Å, so a short one may have no points but its ends and its top. No frequencies were calculated. Each energy is a single point on 30 k-points, with a search for lower electronic states, extrapolated from a smearing of 0.15 eV. There the program solves a few k-points and interpolates to the rest, and the search's trials take a coarser mesh. The other methods are such single points on r²SCAN's deciding structures, on 30 k-points, scaled to their own volume of Ir: PBEsol (330 eV, lengths × 0.9959) and RPBE (330 eV, lengths × 1.011). Lengths, charges and moments are r²SCAN's. A route is a chain of hops that carries Al on without end, at least partly along the named direction, and its migration barrier is its highest point over that defect's lowest form. A guest and its vacancy or extra atom travel together, within about half the cell's width, so routes on which they part are left out. Each activation energy counts from the lowest state in its own cell, so where the boundary binds the mover it can have a higher one than the crystal and still carry more. An activation energy adds the cost of forming that defect from the lowest state of Al in the same cell, with the host's atoms taken from or given to the perfect crystal.", "known_errors": "In random cases without a gap, a second search, twice as hard and on another potential, changed the easiest direction's value by 0.03 eV on average (2% of the mean value), and by over 0.1 eV in 4 of 32, and the other direction's by 0.02 eV on average (1% of the mean value), and by over 0.1 eV in 3 of 32. In tests, mostly of metals' grain boundaries, a new search in a cell of about twice the area changed the easiest direction's value by 0.15 eV on average (8% of the mean value), and by over 0.1 eV in 7 of 12, and the other direction's by 0.13 eV on average (6% of the mean value), and by over 0.1 eV in 3 of 11. One ordered boundary or interface at 0 K isn't a real one, which is more disordered and has many routes.", "lab_check": "This sort missed its lab check, of activation energies in metals. Differences between guests in one metal were off by 0.41 eV, or 148% of their measured size. Differences between metals' self-diffusion were off by 0.50 eV, or 54% of their measured size. Most guests' measurements are of the triple product, which includes segregation, and were compared with the route's top over the guest in the perfect crystal. The median of three of our higher-energy boundaries stood for a polycrystal. Each was taken in its easiest direction, though a real polycrystal needs the harder ones too.", "clean_boundary": {"method": "r²SCAN", "crystal": "fcc", "sigma": 3, "disorientation_deg": 60.0, "excess_volume_A": 0.0, "work_of_separation_J_m2": 4.87, "roomiest_hole_radius_A": 1.93, "roomiest_hole_radius_in_the_bulk_A": 1.92, "repeat_in_coincidence_cells": 1, "found_by": "A search of 3,887 trials on interatomic potentials, ranked by the learned PET-MAD, varied the grains' slide, the boundary's number of atoms and its repeat, at the crystal's composition. r²SCAN relaxed the lowest candidates, and this is the lowest of those that ended soundly, or the simplest that ties with it."}, "in_the_perfect_crystal": [{"defect": "Al on a site", "searched": {"PET-MAD": {"starts": 5, "forms": 1}, "r²SCAN": {"forms": 1}}, "forms": [{"form": "A", "Al": {"neighbours_A": {"Ir": [2.71, 2.71, 2.71, 2.71, 2.71, 2.71, 2.71, 2.71, 2.71, 2.71, 2.71, 2.71]}, "next_atom_beyond_those_A": 3.83, "Voronoi_volume_A3": 14.1, "from_the_nearest_Ir_site_A": 0.0, "Bader_charge_e": 2.32}, "over_the_lowest_form_eV": {"r²SCAN": 0.0}}], "lowest_form_over_the_lowest_state_of_Al_here_eV": {"r²SCAN": 0.0, "PBEsol": 0.0, "RPBE": 0.0}}, {"defect": "Al in place of Ir, with one Ir vacancy", "searched": {"PET-MAD": {"starts": 20, "forms": 4, "paths": 6}, "r²SCAN": {"forms": 3, "paths": 2}}, "forms": [{"form": "A", "Al": {"neighbours_A": {"Ir": [2.69, 2.69, 2.69, 2.69, 2.71, 2.71, 2.71, 2.73, 2.73, 2.73, 2.73, 2.78]}, "next_atom_beyond_those_A": 3.79, "Voronoi_volume_A3": 14.2, "from_the_nearest_Ir_site_A": 0.05, "Bader_charge_e": 2.32}, "emptiest_Ir_site_before_it_was_emptied": {"neighbours_A": {"Ir": [2.72, 2.72, 2.72, 2.72, 2.72, 2.72, 2.72, 2.72, 2.72, 2.72, 2.72, 2.72]}, "next_atom_beyond_those_A": 3.84, "Voronoi_volume_A3": 14.2}, "nearest_atom_to_that_site_now_A": 2.67, "Al_to_that_A": 5.38, "over_the_lowest_form_eV": {"r²SCAN": 0.0}}, {"form": "B", "Al": {"neighbours_A": {"Ir": [2.65, 2.65, 2.65, 2.65, 2.69, 2.7, 2.77, 2.77, 2.77, 2.77, 2.81]}, "next_atom_beyond_those_A": 3.72, "Voronoi_volume_A3": 15.4, "from_the_nearest_Ir_site_A": 0.12, "Bader_charge_e": 2.27}, "emptiest_Ir_site_before_it_was_emptied": {"neighbours_A": {"Ir": [2.72, 2.72, 2.72, 2.72, 2.72, 2.72, 2.72, 2.72, 2.72, 2.72, 2.72, 2.72]}, "next_atom_beyond_those_A": 3.84, "Voronoi_volume_A3": 14.2}, "nearest_atom_to_that_site_now_A": 2.6, "Al_to_that_A": 2.6, "over_the_lowest_form_eV": {"r²SCAN": 0.11}}], "lowest_form_over_the_lowest_state_of_Al_here_eV": {"r²SCAN": 1.61, "PBEsol": 1.85, "RPBE": 1.52}, "main_hops": [{"hop": 1, "between_forms": ["B", "B"], "atoms_that_move_A": [["Al", 2.48]], "Al_at_the_top": {"neighbours_A": {"Ir": [2.42, 2.42, 2.42, 2.42]}, "next_atom_beyond_those_A": 2.98, "Voronoi_volume_A3": 17.5, "Bader_charge_e": 2.24}, "top_over_its_two_ends_eV": {"r²SCAN": [0.69, 0.69]}, "top_over_the_lowest_form_eV": {"r²SCAN": 0.81}}, {"hop": 2, "between_forms": ["B", "B"], "atoms_that_move_A": [["Ir", 2.68]], "Ir_at_the_top": {"neighbours_A": {"Al": [2.41], "Ir": [2.46, 2.5, 2.58, 2.8, 2.8, 3.06, 3.07]}, "next_atom_beyond_those_A": 3.48, "Voronoi_volume_A3": 17.8, "Bader_charge_e": -0.36}, "top_over_its_two_ends_eV": {"r²SCAN": [2.39, 2.39]}, "top_over_the_lowest_form_eV": {"r²SCAN": 2.5}}], "lowest_route_in_any_direction": {"hops_in_a_repeat": 4, "repeat_A": 2.72, "highest_hop": 2, "migration_barrier_eV": {"r²SCAN": 2.5, "PBEsol": 2.6, "RPBE": 2.33}}}, {"defect": "Al as an interstitial, or on a site beside an interstitial Ir atom", "not_calculated": "The learned potential put this defect's forms, and any routes that it found, over 1 eV above another's."}], "at_the_boundary": [{"defect": "Al on a site", "searched": {"PET-MAD": {"starts": 15, "forms": 3}, "r²SCAN": {"forms": 3}}, "forms": [{"form": "A", "Al": {"height_A": 0.0, "neighbours_A": {"Ir": [2.71, 2.71, 2.71, 2.71, 2.71, 2.71, 2.71, 2.71, 2.71, 2.71, 2.71, 2.71]}, "next_atom_beyond_those_A": 3.84, "Voronoi_volume_A3": 14.1, "from_the_nearest_Ir_site_A": 0.0, "Bader_charge_e": 2.31}, "over_the_lowest_form_eV": {"r²SCAN": 0.0}}, {"form": "B", "Al": {"height_A": 2.21, "neighbours_A": {"Ir": [2.7, 2.7, 2.7, 2.7, 2.7, 2.7, 2.7, 2.7, 2.7, 2.72, 2.73, 2.73]}, "next_atom_beyond_those_A": 3.83, "Voronoi_volume_A3": 14.0, "from_the_nearest_Ir_site_A": 0.03, "Bader_charge_e": 2.33}, "over_the_lowest_form_eV": {"r²SCAN": 0.0}}], "lowest_form_over_the_lowest_state_of_Al_here_eV": {"r²SCAN": 0.0, "PBEsol": 0.0, "RPBE": 0.0}}, {"defect": "Al in place of Ir, with one Ir vacancy", "searched": {"PET-MAD": {"starts": 59, "forms": 27, "paths": 66}, "r²SCAN": {"forms": 10, "paths": 2, "further_tops_looked_at": 2}}, "forms": [{"form": "A", "Al": {"height_A": 0.0, "neighbours_A": {"Ir": [2.69, 2.7, 2.7, 2.7, 2.7, 2.7, 2.73, 2.73, 2.73, 2.75, 2.75, 2.75]}, "next_atom_beyond_those_A": 3.84, "Voronoi_volume_A3": 14.2, "from_the_nearest_Ir_site_A": 0.0, "Bader_charge_e": 2.31}, "emptiest_Ir_site_before_it_was_emptied": {"height_A": 0.0, "neighbours_A": {"Ir": [2.72, 2.72, 2.72, 2.72, 2.72, 2.72, 2.73, 2.73, 2.73, 2.73, 2.73, 2.73]}, "next_atom_beyond_those_A": 3.85, "Voronoi_volume_A3": 14.3}, "nearest_atom_to_that_site_now_A": 2.67, "Al_to_that_A": 5.43, "over_the_lowest_form_eV": {"r²SCAN": 0.0}}, {"form": "B", "Al": {"height_A": 0.0, "neighbours_A": {"Ir": [2.63, 2.66, 2.66, 2.68, 2.69, 2.69, 2.75, 2.76, 2.77, 2.77, 2.81]}, "next_atom_beyond_those_A": 3.73, "Voronoi_volume_A3": 15.3, "from_the_nearest_Ir_site_A": 0.11, "Bader_charge_e": 2.26}, "emptiest_Ir_site_before_it_was_emptied": {"height_A": 0.0, "neighbours_A": {"Ir": [2.72, 2.72, 2.72, 2.72, 2.72, 2.72, 2.73, 2.73, 2.73, 2.73, 2.73, 2.73]}, "next_atom_beyond_those_A": 3.85, "Voronoi_volume_A3": 14.3}, "nearest_atom_to_that_site_now_A": 2.61, "Al_to_that_A": 2.61, "over_the_lowest_form_eV": {"r²SCAN": 0.18}}], "lowest_form_over_the_lowest_state_of_Al_here_eV": {"r²SCAN": 1.2, "PBEsol": 1.47, "RPBE": 1.17}, "main_hops": [{"hop": 1, "between_forms": ["B", "B"], "atoms_that_move_A": [["Al", 2.5]], "Al_at_the_top": {"height_A": 0.0, "neighbours_A": {"Ir": [2.35, 2.45, 2.45, 2.49, 2.92, 2.92, 2.92, 2.92]}, "next_atom_beyond_those_A": 3.5, "Voronoi_volume_A3": 17.3, "Bader_charge_e": 2.25}, "top_over_its_two_ends_eV": {"r²SCAN": [0.62, 0.62]}, "top_over_the_lowest_form_eV": {"r²SCAN": 0.8}}, {"hop": 2, "between_forms": ["B", "B"], "atoms_that_move_A": [["Ir", 2.63]], "Ir_at_the_top": {"height_A": 0.0, "neighbours_A": {"Ir": [2.45, 2.47, 2.47, 2.91, 2.91, 2.91, 2.91], "Al": [2.52]}, "next_atom_beyond_those_A": 3.53, "Voronoi_volume_A3": 17.6, "Bader_charge_e": -0.32}, "top_over_its_two_ends_eV": {"r²SCAN": [2.27, 2.27]}, "top_over_the_lowest_form_eV": {"r²SCAN": 2.45}}], "lowest_route_along_[1-10]": {"hops_in_a_repeat": 4, "repeat_A": {"[1-10]": 1.36, "[11-2]": 2.35}, "highest_hop": 2, "migration_barrier_eV": {"r²SCAN": 2.45, "PBEsol": 2.49, "RPBE": 2.24}}, "lowest_route_along_[11-2]": {"hops_in_a_repeat": 4, "repeat_A": {"[1-10]": 1.36, "[11-2]": 2.35}, "highest_hop": 2, "migration_barrier_eV": {"r²SCAN": 2.45, "PBEsol": 2.49, "RPBE": 2.24}}}, {"defect": "Al as an interstitial, or on a site beside an interstitial Ir atom", "not_calculated": "The learned potential put this defect's forms, and any routes that it found, over 1 eV above another's."}], "result": {"in the perfect crystal": {"carried_in_r²SCAN_by": "Al in place of Ir, with one Ir vacancy", "activation_energy_eV": {"r²SCAN": 4.11, "PBEsol": 4.45, "RPBE": 3.85}}, "along [1-10]": {"carried_in_r²SCAN_by": "Al in place of Ir, with one Ir vacancy", "activation_energy_eV": {"r²SCAN": 3.65, "PBEsol": 3.96, "RPBE": 3.4}}, "along [11-2]": {"carried_in_r²SCAN_by": "Al in place of Ir, with one Ir vacancy", "activation_energy_eV": {"r²SCAN": 3.65, "PBEsol": 3.96, "RPBE": 3.4}}, "segregation_energy_eV_negative_if_bound": {"r²SCAN": -0.14, "PBEsol": -0.16, "RPBE": -0.14}, "easiest_top_over_the_lowest_state_in_the_perfect_crystal_eV": {"r²SCAN": 3.5, "PBEsol": 3.8, "RPBE": 3.26}, "easiest_direction_less_the_perfect_crystal_eV": {"r²SCAN": -0.46, "PBEsol": -0.49, "RPBE": -0.45}, "agreement": "The methods agree on the sign. In r²SCAN, PBEsol and RPBE the activation energy is lower along the boundary. They span 0.04 eV, or 8% of the largest.", "with_the_segregation_energy_counted": {"about": "That difference plus the segregation energy is the change in the activation energy of the flux of Al, while it's dilute and in equilibrium with the perfect crystal. A strongly bound one soon fills its sites, and then gains less.", "easiest_direction_less_the_perfect_crystal_eV": {"r²SCAN": -0.6, "PBEsol": -0.64, "RPBE": -0.59}, "agreement": "The methods agree on the sign. In r²SCAN, PBEsol and RPBE that flux has a lower activation energy along the boundary. They span 0.05 eV, or 8% of the largest."}, "log10_rates": {"about": "The common logarithm of (kT/h) exp(−E/kT), per second, with that activation energy as E. The prefactor is assumed, and entropies and correlation are left out, so it may be off by a few powers of ten.", "at_100_C": {"easiest direction": {"r²SCAN": -36.4, "PBEsol": -40.6, "RPBE": -33.0, "spread": 7.6}, "perfect crystal": {"r²SCAN": -42.6, "PBEsol": -47.2, "RPBE": -39.1, "spread": 8.1}}, "at_400_C": {"easiest direction": {"r²SCAN": -14.2, "PBEsol": -16.5, "RPBE": -12.3, "spread": 4.2}, "perfect crystal": {"r²SCAN": -17.6, "PBEsol": -20.2, "RPBE": -15.7, "spread": 4.5}}}}, "structures": {"of": "Al in place of Ir, with one Ir vacancy, at the boundary, relaxed in r²SCAN", "cell_A": [[8.1564, -4.7091, 0.0], [8.1564, 4.7091, 0.0], [0.0, 0.0, 26.646]], "boundary_at_z_A": 13.32, "symbols": "Ir Ir Ir Ir Ir Ir Ir Ir Ir Ir Ir Ir Ir Ir Ir Ir Ir Ir Ir Ir Ir Ir Ir Ir Ir Ir Ir Ir Ir Ir Ir Ir Ir Ir Ir Ir Ir Ir Ir Ir Ir Ir Ir Ir Ir Ir Ir Ir Ir Ir Ir Ir Ir Ir Ir Ir Ir Ir Ir Ir Ir Ir Ir Ir Ir Ir Ir Ir Ir Ir Ir Ir Ir Ir Ir Ir Ir Ir Ir Ir Ir Ir Ir Ir Ir Ir Ir Ir Ir Ir Ir Ir Ir Ir Ir Ir Ir Ir Ir Ir Ir Ir Ir Ir Ir Ir Ir Ir Ir Ir Ir Ir Ir Ir Ir Ir Ir Ir Ir Ir Ir Ir Ir Ir Ir Ir Ir Ir Ir Ir Ir Ir Ir Ir Ir Ir Ir Ir Ir Ir Ir Ir Al", "lowest_form_A": [[0.68, 1.18, 0.0], [3.4, 1.18, 0.0], [4.76, 3.53, 0.0], [4.76, -1.18, 0.0], [6.12, 1.18, 0.0], [7.48, 3.53, 0.0], [7.48, -1.18, 0.0], [8.84, 1.18, 0.0], [10.2, 3.53, 0.0], [10.2, -1.18, 0.0], [11.56, 1.18, 0.0], [14.27, 1.18, 0.0], [2.04, 0.39, 2.23], [2.04, 1.96, 4.45], [0.68, 1.18, 6.68], [2.04, 0.4, 8.91], [2.04, 1.97, 11.13], [2.04, 1.97, 15.52], [2.04, 0.4, 17.74], [0.68, 1.18, 19.97], [2.04, 1.96, 22.2], [2.04, 0.39, 24.41], [4.76, 0.39, 2.23], [4.76, 1.96, 4.44], [3.4, 1.18, 6.67], [4.76, 0.4, 8.9], [4.78, 1.95, 11.14], [3.43, 1.16, 13.32], [4.78, 1.95, 15.5], [4.76, 0.4, 17.74], [3.4, 1.18, 19.98], [4.76, 1.96, 22.2], [4.76, 0.39, 24.41], [6.12, 2.75, 2.23], [6.12, 4.32, 4.45], [4.76, 3.53, 6.68], [6.12, 2.74, 8.9], [6.12, 4.3, 11.12], [4.76, 3.52, 13.32], [6.12, 4.3, 15.52], [6.12, 2.74, 17.74], [4.76, 3.53, 19.97], [6.12, 4.32, 22.2], [6.12, 2.75, 24.41], [6.12, -1.96, 2.24], [6.12, -0.39, 4.44], [4.76, -1.18, 6.68], [6.11, -1.96, 8.89], [6.12, -0.37, 11.14], [4.77, -1.16, 13.32], [6.12, -0.37, 15.51], [6.11, -1.96, 17.76], [4.76, -1.18, 19.97], [6.12, -0.39, 22.2], [6.12, -1.96, 24.41], [7.48, 0.39, 2.23], [7.48, 1.96, 4.44], [6.12, 1.18, 6.68], [7.47, 0.39, 8.9], [7.46, 1.95, 11.14], [7.46, 1.95, 15.5], [7.47, 0.39, 17.74], [6.12, 1.18, 19.97], [7.48, 1.96, 22.2], [7.48, 0.39, 24.41], [8.84, 2.75, 2.24], [8.84, 4.32, 4.45], [7.48, 3.53, 6.67], [8.84, 2.74, 8.89], [8.84, 4.32, 11.13], [7.44, 3.51, 13.32], [8.84, 4.32, 15.52], [8.84, 2.74, 17.76], [7.48, 3.53, 19.98], [8.84, 4.32, 22.2], [8.84, 2.75, 24.41], [8.84, -1.96, 2.23], [8.84, -0.39, 4.45], [7.48, -1.18, 6.67], [8.83, -1.96, 8.91], [8.82, -0.39, 11.12], [7.48, -1.14, 13.32], [8.82, -0.39, 15.52], [8.83, -1.96, 17.74], [7.48, -1.18, 19.98], [8.84, -0.39, 22.2], [8.84, -1.96, 24.41], [10.2, 0.39, 2.24], [10.2, 1.96, 4.45], [8.84, 1.18, 6.68], [10.2, 0.39, 8.9], [10.18, 1.97, 11.11], [8.82, 1.18, 13.32], [10.19, 1.97, 15.54], [10.2, 0.39, 17.75], [8.84, 1.18, 19.97], [10.2, 1.96, 22.2], [10.2, 0.39, 24.41], [11.56, 2.75, 2.24], [11.56, 4.31, 4.45], [10.19, 3.53, 6.68], [11.56, 2.75, 8.9], [11.57, 4.33, 11.12], [10.22, 3.53, 13.32], [11.57, 4.33, 15.52], [11.55, 2.75, 17.75], [10.19, 3.53, 19.96], [11.56, 4.31, 22.2], [11.55, 2.75, 24.41], [11.56, -1.96, 2.24], [11.56, -0.39, 4.45], [10.2, -1.18, 6.68], [11.56, -1.96, 8.89], [11.55, -0.4, 11.11], [10.19, -1.16, 13.32], [11.56, -0.4, 15.54], [11.56, -1.96, 17.76], [10.2, -1.18, 19.96], [11.56, -0.39, 22.2], [11.55, -1.96, 24.41], [12.91, 0.39, 2.24], [12.92, 1.96, 4.45], [11.56, 1.18, 6.67], [12.92, 0.39, 8.9], [12.92, 1.97, 11.11], [11.56, 1.18, 13.32], [12.93, 1.97, 15.54], [12.92, 0.39, 17.75], [11.56, 1.18, 19.98], [12.92, 1.96, 22.2], [12.91, 0.39, 24.41], [15.63, 0.39, 2.23], [15.63, 1.96, 4.45], [14.28, 1.18, 6.68], [15.64, 0.39, 8.91], [15.63, 1.96, 11.13], [14.26, 1.16, 13.32], [15.63, 1.96, 15.51], [15.64, 0.39, 17.74], [14.28, 1.18, 19.96], [15.64, 1.96, 22.2], [15.63, 0.39, 24.41], [0.68, 1.18, 13.32]], "top_of_the_easiest_route_A": [[0.68, 1.18, 0.0], [3.4, 1.18, 0.0], [4.76, 3.53, 0.0], [4.76, -1.18, 0.0], [6.12, 1.18, 0.0], [7.48, 3.53, 0.0], [7.48, -1.18, 0.0], [8.84, 1.18, 0.0], [10.2, 3.53, 0.0], [10.2, -1.18, 0.0], [11.56, 1.18, 0.0], [14.27, 1.18, 0.0], [2.04, 0.39, 2.23], [2.04, 1.96, 4.44], [0.68, 1.18, 6.66], [2.04, 0.38, 8.88], [2.0, 1.94, 11.04], [2.0, 1.94, 15.61], [2.04, 0.38, 17.77], [0.68, 1.18, 19.99], [2.04, 1.96, 22.2], [2.04, 0.39, 24.42], [4.76, 0.39, 2.23], [4.76, 1.96, 4.44], [3.4, 1.18, 6.66], [4.76, 0.4, 8.91], [4.72, 1.96, 11.17], [4.72, 1.96, 15.47], [4.76, 0.41, 17.74], [3.4, 1.18, 19.98], [4.76, 1.96, 22.2], [4.76, 0.39, 24.41], [6.12, 2.75, 2.23], [6.12, 4.32, 4.44], [4.76, 3.53, 6.67], [6.11, 2.75, 8.9], [6.15, 4.34, 11.09], [4.93, 3.63, 13.32], [6.15, 4.34, 15.56], [6.11, 2.75, 17.74], [4.76, 3.53, 19.97], [6.12, 4.32, 22.2], [6.12, 2.75, 24.41], [6.12, -1.96, 2.23], [6.12, -0.39, 4.44], [4.76, -1.18, 6.68], [6.11, -1.96, 8.88], [6.1, -0.38, 11.12], [4.78, -1.15, 13.32], [6.1, -0.39, 15.53], [6.11, -1.95, 17.76], [4.76, -1.18, 19.97], [6.11, -0.39, 22.2], [6.12, -1.96, 24.41], [7.48, 0.39, 2.23], [7.48, 1.96, 4.44], [6.12, 1.18, 6.68], [7.48, 0.39, 8.9], [7.47, 1.96, 11.11], [6.11, 1.16, 13.32], [7.47, 1.96, 15.54], [7.47, 0.39, 17.75], [6.12, 1.18, 19.97], [7.48, 1.96, 22.2], [7.47, 0.39, 24.41], [8.83, 2.75, 2.23], [8.83, 4.32, 4.44], [7.47, 3.53, 6.68], [8.84, 2.74, 8.88], [8.87, 4.32, 11.11], [7.52, 3.56, 13.32], [8.87, 4.32, 15.54], [8.84, 2.74, 17.76], [7.47, 3.53, 19.97], [8.84, 4.32, 22.2], [8.83, 2.75, 24.41], [8.84, -1.96, 2.23], [8.84, -0.39, 4.44], [7.48, -1.18, 6.66], [8.83, -1.96, 8.88], [8.84, -0.4, 11.12], [7.53, -1.15, 13.32], [8.84, -0.39, 15.52], [8.83, -1.96, 17.77], [7.47, -1.18, 19.99], [8.84, -0.39, 22.2], [8.84, -1.96, 24.42], [10.19, 0.39, 2.23], [10.19, 1.96, 4.44], [8.84, 1.18, 6.68], [10.21, 0.39, 8.91], [10.2, 1.94, 11.12], [8.88, 1.18, 13.32], [10.2, 1.94, 15.53], [10.2, 0.38, 17.74], [8.84, 1.18, 19.97], [10.19, 1.96, 22.2], [10.19, 0.39, 24.41], [11.55, 2.75, 2.23], [11.56, 4.32, 4.45], [10.2, 3.53, 6.66], [11.55, 2.75, 8.9], [11.55, 4.32, 11.12], [10.24, 3.56, 13.32], [11.55, 4.32, 15.53], [11.55, 2.75, 17.75], [10.2, 3.53, 19.99], [11.56, 4.32, 22.2], [11.55, 2.75, 24.41], [11.55, -1.96, 2.23], [11.56, -0.39, 4.44], [10.2, -1.18, 6.66], [11.55, -1.96, 8.88], [11.54, -0.43, 11.17], [10.96, -2.3, 13.32], [11.54, -0.43, 15.47], [11.55, -1.96, 17.76], [10.2, -1.18, 19.98], [11.56, -0.39, 22.2], [11.55, -1.96, 24.42], [12.91, 0.39, 2.23], [12.91, 1.96, 4.44], [11.56, 1.18, 6.68], [12.92, 0.39, 8.9], [12.91, 1.96, 11.11], [11.54, 1.18, 13.32], [12.91, 1.96, 15.54], [12.92, 0.39, 17.74], [11.56, 1.18, 19.97], [12.91, 1.96, 22.2], [12.91, 0.39, 24.41], [15.63, 0.39, 2.23], [15.63, 1.96, 4.44], [14.27, 1.17, 6.67], [15.64, 0.4, 8.88], [15.65, 1.99, 11.11], [14.32, 1.2, 13.32], [15.65, 1.99, 15.54], [15.64, 0.4, 17.76], [14.27, 1.17, 19.97], [15.63, 1.96, 22.2], [15.63, 0.39, 24.41], [0.63, 1.14, 13.32]]}, "run_times": ["search for forms and paths on the learned potential PET-MAD, 11 runs (107 to 144 atoms): 2 to 2,047 s each on 8 vCPUs (AMD EPYC, Intel Xeon).", "search for forms and paths on the learned potential PET-MAD, 2 runs (143 to 145 atoms): 350 to 1,549 s each on 16 vCPUs (AMD EPYC).", "force constants on the learned potential PET-MAD, from which DFT's optimiser starts, 8 runs (143 to 144 atoms): 51 to 197 s each on 8 vCPUs (AMD EPYC, Intel Xeon).", "r²SCAN relaxations of forms, paths and saddles in the DFT code, 8 runs (143 to 144 atoms): 14 to 78 s each on one H100.", "r²SCAN single point, with a search for lower electronic states, in the DFT code, 7 runs (108 to 144 atoms): 49 to 68 s each on one H100.", "PBEsol stresses of the perfect crystal, for its lattice, in the DFT code (1 atoms): 5 s on 16 vCPUs (AMD EPYC).", "PBEsol single point, with a search for lower electronic states, in the DFT code, 4 runs (143 to 144 atoms): 24 to 33 s each on one H100.", "RPBE stresses of the perfect crystal, for its lattice, in the DFT code (1 atoms): 5 s on 16 vCPUs (AMD EPYC).", "RPBE single point, with a search for lower electronic states, in the DFT code, 4 runs (143 to 144 atoms): 26 to 39 s each on one H100.", "r²SCAN single point, with a search for lower electronic states, in the DFT code, 2 runs (108 to 144 atoms): 49 to 61 s each on one H200.", "PBEsol single point, with a search for lower electronic states, in the DFT code (144 atoms): 27 s on one H200.", "RPBE single point, with a search for lower electronic states, in the DFT code (144 atoms): 25 s on one H200.", "r²SCAN relaxations of forms, paths and saddles in the DFT code, 5 runs (107 to 108 atoms): 408 to 703 s each on 8 vCPUs (AMD EPYC 9755).", "PBEsol single point, with a search for lower electronic states, in the DFT code, 4 runs (107 to 108 atoms): 197 to 226 s each on 8 vCPUs (AMD EPYC, AMD EPYC 9755).", "RPBE single point, with a search for lower electronic states, in the DFT code, 4 runs (107 to 108 atoms): 204 to 258 s each on 8 vCPUs (AMD EPYC, AMD EPYC 9755).", "r²SCAN single point, with a search for lower electronic states, in the DFT code, 4 runs (107 atoms): 439 to 710 s each on 16 vCPUs (AMD EPYC, AMD EPYC 9755, Intel Xeon, Intel Xeon 6975P-C)."]}